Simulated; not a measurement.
{"material": "R-3m RbTbSe₂(10-14) on Immm Li₂PdO₂(001)", "family": "junctions of semiconductors and insulators", "design": {"substrate": "Li2PdO2", "film": "RbTbSe2", "fit": 1}, "method": "One abrupt interface between two stoichiometric slabs in vacuum, at 0 K, with the film strained to the substrate. Indices are on the axes of each space group's standard setting. Each crystal was relaxed beforehand in r²SCAN+rVV10 in VASP. The learned potential PET-MAD ranked its faces and endings, and with D3 chose the arrangement, and but for magnetic metals and some other magnets set the film's thinning and inner displacements and each slab's far face, which DFT holds as they are. r²SCAN+rVV10 in our DFT code (PAW, 480 eV, dipole correction) relaxed up to 6 Å on each side of the interface, and the same atoms of each slab alone, for up to three pairs of endings. The values are those of the pair with the highest work of separation less the cost of its two cuts, which is the potential's less what the bare slabs gain in DFT. Band edges are those of the unstrained bulk crystals in HSE06, plus any spin–orbit shift from r²SCAN in VASP, lined up by the atoms' potentials in each slab's middle, and followed to the interface along any field there.", "check_against_measurements": {"summary": "The valence offsets were compared with published measurements on 103 pairs, whatever face was measured, and the conduction offsets on 40, many of them derived from measured gaps. They were 0.91 and 0.93 eV off (root mean square). Half of the valence offsets were within 0.38 eV, but 19 missed by over 1 eV, and the worst by 3.9 eV. Sorted afterwards, those with a face that is said to be made neutral by a partly filled plane, or with a warning of a field, did no better than predicting no change, and those with a gap of over 6 eV were about 1.2 eV off. The work and the dipole are unchecked. About a fifth of the library was added after this comparison: most of its magnets, ordered alloys and semimetals, every crystal of over 24 atoms, and those with Pr, Nd or a noble gas.", "properties": {"valence offset": {"bar": "missed, with a mean error in a change of 0.92 eV, against a bar of 0.35 and 1.76 for predicting no change", "least_change_taken_as_resolved": "0.95 eV"}, "conduction offset": {"bar": "missed, with a mean error in a change of 0.70 eV, against a bar of 0.35 and 1.42 for predicting no change", "least_change_taken_as_resolved": "0.95 eV"}}}, "known_limit": "Where our DFT code holds a lanthanide's 4f shell in the core, it uses pslibrary's PAW files with an added f projector. That projector was set by agreement with VASP, so a repeat in VASP isn't wholly independent. Our DFT code often warns that a k-mesh, which is shifted off Γ, lacks the crystal's symmetry. For 107 bulk crystals with that warning, the HSE06 gaps were within 0.1 eV of VASP's. Its effect on the slabs is untested.", "warnings": ["The 4f electrons of Tb are held in the core, as for a trivalent atom, by pslibrary's PAW files with an added f projector that was set by agreement with VASP.", "Nothing tests how far the two crystals would react in time, or whether this interface could be grown. Other faces, endings or oxygen contents can give very different values."], "substrate": {"formula": "Li2PdO2", "space_group": "Immm", "lattice_lengths_A": [2.988, 3.732, 9.159], "face": "(001)", "cells_in_the_ending": 1, "outer_planes_before_relaxing": "Li, O at 0.4 Å, Pd at 1.8 Å", "on_the_relaxed_bare_face": "each element's outermost atom lies at a depth of 0.0 Å for Li, 0.2 Å for O and 1.5 Å for Pd", "hse06_gap_eV": 3.25, "r2scan_rvv10_gap_without_spin_orbit_coupling_eV": 1.61, "spin_orbit_coupling_included": true, "bare_ionisation_energy_eV": 5.12, "bare_electron_affinity_eV": 1.87}, "film": {"formula": "RbTbSe2", "space_group": "R-3m", "lattice_lengths_A": [4.215, 4.215, 23.7], "face": "(10-14)", "cells_in_the_ending": 1, "outer_planes_before_relaxing": "RbTbSe, Se at 0.4 Å", "on_the_relaxed_bare_face": "each element's outermost atom lies at a depth of 0.0 Å for Rb, 0.0 Å for Se and 0.5 Å for Tb", "note": "The lattice lengths are the unstrained crystal's, and the bare levels the strained film's.", "hse06_gap_eV": 2.54, "r2scan_rvv10_gap_without_spin_orbit_coupling_eV": 2.22, "spin_orbit_coupling_included": true, "bare_ionisation_energy_eV": 4.85, "bare_electron_affinity_eV": 2.31}, "fit": "2 cells of RbTbSe₂(10-14) on 7 of Li₂PdO₂(001), with [1-210] along [120], in 78.1 Å² and 223 atoms; the film is strained by +4.7% and −4.7% in the plane and −0.2% along its normal", "values": {"valence_offset_eV": 1.09, "conduction_offset_eV": 0.39, "work_of_separation_J_per_m2": 0.61, "shortest_distance_across_A": 2.45, "interface_dipole_eV": 0.83, "alignment": "staggered (type II), with the lower conduction edge in Li₂PdO₂ and the higher valence edge in RbTbSe₂"}, "standard_errors": {}, "definitions": {"valence_offset_eV": "The film's valence edge less the substrate's.", "conduction_offset_eV": "The film's conduction edge less the substrate's.", "work_of_separation_J_per_m2": "The energy to part the interface into two relaxed slabs, with the film still strained.", "shortest_distance_across_A": "The shortest distance between an atom of the substrate and one of the film.", "interface_dipole_eV": "How far joining raises the film's levels against the substrate's, from where a common vacuum level puts them."}, "search": ["the learned potential PET-MAD, with D3's dispersion, relaxed 32 placings, and has a work of separation of 0.76 J/m² for this one", "Li₂PdO₂ ends, before relaxing and in one cell of its face, in Li, O at 0.4 Å, Pd at 1.8 Å", "RbTbSe₂ ends, before relaxing and in one cell of its face, in RbTbSe, Se at 0.4 Å", "the potential has no spin, and was given Y in place of Tb"], "other_endings": [], "bonding": "shortest distance across 2.45 Å (Tb–O, the film's atom first); contacts within 1.17 times their covalent radii and 0.7 Å of both atoms' shortest: Tb–O 3.8 per nm² at 2.45–2.91 Å, Se–Li 7.7 per nm² at 2.45–2.88 Å, Rb–Li 3.8 per nm² at 2.88–2.94 Å, Rb–O 3.8 per nm² at 3.08–3.34 Å, Tb–Li 3.8 per nm² at 3.13–3.30 Å", "structure": {"cell_A": [[2.988, 7.464, 0.0], [-8.965, 3.732, 0.0], [0.0, 0.0, 53.76]], "symbols": "Li O Pd O Li Li O Pd O Li Li O Pd O Li Li O Pd O Li Li O Pd O Li Li O Pd O Li Li O Pd O Li Li O Pd O Li Li O Pd O Li Li O Pd O Li Li O Pd O Li Li O Pd O Li Li O Pd O Li Li O Pd O Li Li O Pd O Li Li O Pd O Li Li O Pd O Li Li O Pd O Li Li O Pd O Li Li O Pd O Li Li O Pd O Li Li O Pd O Li Li O Pd O Li Li O Pd O Li Li O Pd O Li Li O Pd O Li Li O Pd O Li Li O Pd O Li Li O Pd O Li Li O Pd O Li Li O Pd O Li Li O Pd O Li Li O Pd O Li Li O Pd O Li Li O Pd O Li Se Rb Tb Se Se Rb Tb Se Se Rb Tb Se Se Rb Tb Se Se Rb Tb Se Se Rb Tb Se Se Rb Tb Se Se Rb Tb Se Se Rb Tb Se Se Rb Tb Se Se Rb Tb Se Se Rb Tb Se", "substrate_atoms": 175, "positions_from_the_learned_potential_A": [[-4.49, 5.59, 7.21], [-4.48, 3.72, 7.34], [-5.98, 3.73, 8.69], [-4.48, 7.46, 10.09], [-4.48, 5.59, 10.56], [-5.97, 3.73, 11.44], [-5.98, 5.59, 11.9], [-4.48, 5.6, 13.28], [-5.98, 5.6, 14.67], [-5.98, 7.46, 15.11], [-4.48, 5.6, 16.03], [-4.48, 3.73, 16.47], [-5.98, 3.73, 17.86], [-4.48, 7.46, 19.25], [-4.48, 5.6, 19.69], [-2.99, 3.73, 20.61], [-2.99, 5.6, 21.05], [-4.48, 5.6, 22.44], [-5.98, 5.59, 23.83], [-5.97, 7.46, 24.25], [-4.49, 5.55, 25.17], [-4.53, 3.65, 25.63], [-5.98, 3.63, 27.05], [-4.59, 7.29, 28.38], [-4.44, 5.32, 28.63], [-4.49, 9.32, 7.21], [-4.48, 7.46, 7.34], [-5.98, 7.46, 8.69], [-7.47, 3.73, 10.09], [-4.48, 9.33, 10.56], [-5.97, 7.46, 11.44], [-5.98, 9.33, 11.9], [-4.48, 9.33, 13.28], [-5.98, 9.33, 14.67], [-5.98, 11.2, 15.11], [-4.48, 9.33, 16.03], [-4.48, 7.46, 16.47], [-5.98, 7.46, 17.86], [-7.47, 3.73, 19.25], [-4.48, 9.33, 19.69], [-2.99, 7.46, 20.61], [-2.99, 9.33, 21.05], [-4.48, 9.33, 22.44], [-5.98, 9.34, 23.83], [-8.95, 3.75, 24.28], [-4.49, 9.32, 25.15], [-4.49, 7.42, 25.6], [-5.98, 7.45, 26.99], [-7.49, 3.74, 28.51], [-4.44, 9.22, 28.46], [-1.5, 5.59, 7.21], [-1.5, 3.72, 7.34], [-2.99, 3.73, 8.69], [-1.5, 7.46, 10.09], [-1.5, 5.59, 10.56], [-2.99, 3.73, 11.44], [-2.99, 5.59, 11.9], [-1.49, 5.6, 13.28], [-2.99, 5.6, 14.67], [-2.99, 7.46, 15.11], [-1.49, 5.6, 16.03], [-1.49, 3.73, 16.47], [-2.99, 3.73, 17.86], [-1.49, 7.46, 19.25], [-1.49, 5.6, 19.69], [-0.0, 3.73, 20.61], [-0.0, 5.6, 21.05], [-1.49, 5.6, 22.44], [-2.99, 5.57, 23.83], [-3.01, 7.44, 24.25], [-1.48, 5.6, 25.07], [-1.41, 3.78, 25.66], [-2.98, 3.63, 26.99], [-1.48, 7.35, 28.34], [-1.52, 5.58, 27.85], [-1.5, 9.32, 7.21], [-1.5, 7.46, 7.34], [-2.99, 7.46, 8.69], [-4.48, 3.73, 10.09], [-1.5, 9.33, 10.56], [-2.99, 7.46, 11.44], [-2.99, 9.33, 11.9], [-4.48, 1.87, 13.28], [-2.99, 9.33, 14.67], [-5.98, 3.73, 15.11], [-4.48, 1.87, 16.03], [-1.49, 7.46, 16.47], [-2.99, 7.46, 17.86], [-4.48, 3.73, 19.25], [-1.49, 9.33, 19.69], [-0.0, 7.46, 20.61], [-2.99, 1.87, 21.05], [-4.48, 1.87, 22.44], [-3.0, 9.32, 23.82], [-5.99, 3.71, 24.28], [-1.51, 9.28, 25.14], [-1.55, 7.42, 25.62], [-3.02, 7.39, 27.02], [-4.44, 3.44, 28.31], [-1.89, 9.13, 28.65], [-7.48, 5.59, 7.21], [-7.47, 3.72, 7.34], [-5.98, 11.19, 8.69], [-7.47, 7.46, 10.09], [-7.47, 5.59, 10.56], [-5.97, 11.19, 11.44], [0.0, 1.86, 11.9], [-7.47, 5.6, 13.28], [0.0, 1.87, 14.67], [0.0, 3.73, 15.11], [-7.47, 5.6, 16.03], [-7.47, 3.73, 16.47], [-8.97, 3.73, 17.86], [-7.47, 7.46, 19.25], [-7.47, 5.6, 19.69], [-5.98, 3.73, 20.61], [-5.98, 5.6, 21.05], [-7.47, 5.6, 22.44], [0.01, 1.88, 23.82], [0.04, 3.76, 24.27], [-7.46, 5.61, 25.15], [-7.47, 3.74, 25.67], [-0.01, 0.1, 27.05], [-7.33, 7.6, 28.47], [-7.44, 5.67, 28.42], [1.49, 5.59, 7.21], [-7.47, 7.46, 7.34], [-0.0, 3.73, 8.69], [1.49, 7.46, 10.09], [1.49, 5.59, 10.56], [0.0, 3.73, 11.44], [0.0, 5.59, 11.9], [1.49, 5.6, 13.28], [0.0, 5.6, 14.67], [0.0, 7.46, 15.11], [1.49, 5.6, 16.03], [1.49, 3.73, 16.47], [0.0, 3.73, 17.86], [1.49, 7.46, 19.25], [1.49, 5.6, 19.69], [-5.98, 7.46, 20.61], [-5.98, 9.33, 21.05], [1.49, 5.6, 22.44], [0.01, 5.62, 23.82], [0.02, 7.48, 24.26], [1.51, 5.64, 25.16], [1.47, 3.77, 25.63], [0.04, 3.79, 27.07], [1.45, 7.71, 28.32], [1.39, 5.86, 28.66], [-1.5, 1.86, 7.21], [1.49, 7.46, 7.34], [-0.0, 7.46, 8.69], [-1.5, 3.73, 10.09], [-1.5, 1.86, 10.56], [0.0, 7.46, 11.44], [-2.99, 1.86, 11.9], [-1.49, 1.87, 13.28], [-2.99, 1.87, 14.67], [-2.99, 3.73, 15.11], [-1.49, 1.87, 16.03], [1.49, 7.46, 16.47], [0.0, 7.46, 17.86], [-1.49, 3.73, 19.25], [-1.49, 1.87, 19.69], [-0.0, 0.0, 20.61], [-0.0, 1.87, 21.05], [-1.49, 1.87, 22.44], [-2.99, 1.87, 23.83], [-3.0, 3.72, 24.26], [-1.47, 1.91, 25.14], [1.53, 7.54, 25.62], [-0.01, 7.54, 26.98], [-1.51, 3.81, 28.37], [-1.13, 2.02, 28.68], [0.6, 4.55, 46.53], [-1.33, 7.55, 46.55], [-5.87, 9.44, 46.07], [-6.2, 3.07, 46.14], [-5.76, 9.39, 43.31], [-1.67, 1.18, 43.26], [-6.08, 3.01, 43.25], [-1.98, 7.86, 43.07], [-4.63, 6.76, 40.33], [-6.48, 9.74, 40.14], [-1.99, 7.86, 40.13], [-2.34, 1.51, 39.94], [-2.03, 7.86, 37.23], [-6.87, 3.37, 37.03], [-2.38, 1.5, 37.03], [1.75, 6.34, 36.84], [-0.91, 5.24, 34.15], [-2.8, 8.18, 33.96], [1.75, 6.31, 33.93], [-7.61, 3.72, 33.81], [1.79, 6.32, 31.1], [-1.56, 5.58, 30.79], [-6.05, 7.49, 30.59], [-3.41, 8.69, 30.81], [-0.9, 0.82, 46.53], [-2.83, 3.82, 46.55], [-7.36, 5.7, 46.07], [-4.71, 6.8, 46.14], [-7.25, 5.66, 43.31], [-0.17, 4.92, 43.26], [-4.59, 6.74, 43.25], [-3.47, 4.13, 43.07], [-6.12, 3.03, 40.33], [-7.97, 6.0, 40.14], [-3.48, 4.13, 40.13], [-0.85, 5.24, 39.94], [-3.52, 4.13, 37.23], [-5.37, 7.1, 37.03], [-0.89, 5.23, 37.03], [0.25, 2.6, 36.84], [-2.41, 1.51, 34.14], [-4.27, 4.46, 34.03], [0.26, 2.61, 33.9], [-6.12, 7.46, 33.71], [0.26, 2.57, 31.0], [-3.05, 1.92, 30.84], [-7.51, 3.74, 30.87], [-4.99, 4.98, 30.98]], "relaxed_positions_A": [[-4.49, 5.59, 7.21], [-4.48, 3.72, 7.34], [-5.98, 3.73, 8.69], [-4.48, 7.46, 10.09], [-4.48, 5.59, 10.56], [-5.97, 3.73, 11.44], [-5.98, 5.59, 11.9], [-4.48, 5.6, 13.28], [-5.98, 5.6, 14.67], [-5.98, 7.46, 15.11], [-4.48, 5.6, 16.03], [-4.48, 3.73, 16.47], [-5.98, 3.73, 17.86], [-4.48, 7.46, 19.25], [-4.48, 5.6, 19.69], [-2.99, 3.73, 20.61], [-2.99, 5.6, 21.05], [-4.48, 5.6, 22.44], [-5.98, 5.59, 23.83], [-5.98, 7.46, 24.27], [-4.49, 5.55, 25.18], [-4.53, 3.66, 25.65], [-5.98, 3.65, 27.08], [-4.57, 7.3, 28.36], [-4.44, 5.37, 28.67], [-4.49, 9.32, 7.21], [-4.48, 7.46, 7.34], [-5.98, 7.46, 8.69], [-7.47, 3.73, 10.09], [-4.48, 9.33, 10.56], [-5.97, 7.46, 11.44], [-5.98, 9.33, 11.9], [-4.48, 9.33, 13.28], [-5.98, 9.33, 14.67], [-5.98, 11.2, 15.11], [-4.48, 9.33, 16.03], [-4.48, 7.46, 16.47], [-5.98, 7.46, 17.86], [-7.47, 3.73, 19.25], [-4.48, 9.33, 19.69], [-2.99, 7.46, 20.61], [-2.99, 9.33, 21.05], [-4.48, 9.33, 22.44], [-5.98, 9.34, 23.83], [-8.95, 3.75, 24.3], [-4.49, 9.32, 25.17], [-4.48, 7.42, 25.59], [-5.98, 7.46, 26.98], [-7.5, 3.74, 28.54], [-4.47, 9.22, 28.54], [-1.5, 5.59, 7.21], [-1.5, 3.72, 7.34], [-2.99, 3.73, 8.69], [-1.5, 7.46, 10.09], [-1.5, 5.59, 10.56], [-2.99, 3.73, 11.44], [-2.99, 5.59, 11.9], [-1.49, 5.6, 13.28], [-2.99, 5.6, 14.67], [-2.99, 7.46, 15.11], [-1.49, 5.6, 16.03], [-1.49, 3.73, 16.47], [-2.99, 3.73, 17.86], [-1.49, 7.46, 19.25], [-1.49, 5.6, 19.69], [0.0, 3.73, 20.61], [0.0, 5.6, 21.05], [-1.49, 5.6, 22.44], [-2.99, 5.57, 23.82], [-3.01, 7.44, 24.26], [-1.49, 5.6, 25.1], [-1.43, 3.77, 25.65], [-2.98, 3.64, 27.0], [-1.48, 7.37, 28.36], [-1.51, 5.58, 27.94], [-1.5, 9.32, 7.21], [-1.5, 7.46, 7.34], [-2.99, 7.46, 8.69], [-4.48, 3.73, 10.09], [-1.5, 9.33, 10.56], [-2.99, 7.46, 11.44], [-2.99, 9.33, 11.9], [-4.48, 1.87, 13.28], [-2.99, 9.33, 14.67], [-5.98, 3.73, 15.11], [-4.48, 1.87, 16.03], [-1.49, 7.46, 16.47], [-2.99, 7.46, 17.86], [-4.48, 3.73, 19.25], [-1.49, 9.33, 19.69], [0.0, 7.46, 20.61], [-2.99, 1.87, 21.05], [-4.48, 1.87, 22.44], [-2.99, 9.32, 23.82], [-5.99, 3.72, 24.3], [-1.52, 9.29, 25.16], [-1.53, 7.43, 25.62], [-3.02, 7.41, 27.02], [-4.44, 3.48, 28.33], [-1.88, 9.15, 28.71], [-7.48, 5.59, 7.21], [-7.47, 3.72, 7.34], [-5.98, 11.19, 8.69], [-7.47, 7.46, 10.09], [-7.47, 5.59, 10.56], [-5.97, 11.19, 11.44], [0.0, 1.86, 11.9], [-7.47, 5.6, 13.28], [0.0, 1.87, 14.67], [0.0, 3.73, 15.11], [-7.47, 5.6, 16.03], [-7.47, 3.73, 16.47], [-8.97, 3.73, 17.86], [-7.47, 7.46, 19.25], [-7.47, 5.6, 19.69], [-5.98, 3.73, 20.61], [-5.98, 5.6, 21.05], [-7.47, 5.6, 22.44], [0.01, 1.88, 23.82], [0.03, 3.75, 24.28], [-7.47, 5.61, 25.18], [-7.47, 3.74, 25.68], [-0.01, 0.08, 27.07], [-7.35, 7.6, 28.45], [-7.42, 5.69, 28.55], [1.49, 5.59, 7.21], [-7.47, 7.46, 7.34], [-0.0, 3.73, 8.69], [1.49, 7.46, 10.09], [1.49, 5.59, 10.56], [0.0, 3.73, 11.44], [0.0, 5.59, 11.9], [1.49, 5.6, 13.28], [0.0, 5.6, 14.67], [0.0, 7.46, 15.11], [1.49, 5.6, 16.03], [1.49, 3.73, 16.47], [0.0, 3.73, 17.86], [1.49, 7.46, 19.25], [1.49, 5.6, 19.69], [-5.98, 7.46, 20.61], [-5.98, 9.33, 21.05], [1.49, 5.6, 22.44], [0.01, 5.62, 23.82], [0.02, 7.48, 24.28], [1.5, 5.64, 25.19], [1.47, 3.77, 25.62], [0.04, 3.77, 27.07], [1.45, 7.68, 28.34], [1.42, 5.82, 28.72], [-1.5, 1.86, 7.21], [1.49, 7.46, 7.34], [-0.0, 7.46, 8.69], [-1.5, 3.73, 10.09], [-1.5, 1.86, 10.56], [0.0, 7.46, 11.44], [-2.99, 1.86, 11.9], [-1.49, 1.87, 13.28], [-2.99, 1.87, 14.67], [-2.99, 3.73, 15.11], [-1.49, 1.87, 16.03], [1.49, 7.46, 16.47], [0.0, 7.46, 17.86], [-1.49, 3.73, 19.25], [-1.49, 1.87, 19.69], [0.0, 0.0, 20.61], [0.0, 1.87, 21.05], [-1.49, 1.87, 22.44], [-2.99, 1.87, 23.83], [-3.0, 3.72, 24.29], [-1.47, 1.91, 25.17], [1.54, 7.53, 25.63], [-0.0, 7.53, 26.99], [-1.51, 3.79, 28.39], [-1.13, 2.0, 28.75], [0.57, 4.55, 46.62], [-1.36, 7.55, 46.64], [-5.89, 9.44, 46.15], [-6.22, 3.07, 46.23], [-5.78, 9.39, 43.39], [-1.69, 1.19, 43.34], [-6.1, 3.01, 43.34], [-2.0, 7.86, 43.16], [-4.65, 6.76, 40.42], [-6.5, 9.74, 40.22], [-2.01, 7.87, 40.22], [-2.37, 1.51, 40.03], [-2.05, 7.86, 37.31], [-6.89, 3.37, 37.12], [-2.4, 1.5, 37.12], [1.73, 6.34, 36.93], [-0.92, 5.24, 34.2], [-2.78, 8.18, 34.05], [1.73, 6.33, 34.04], [-7.61, 3.72, 33.89], [1.78, 6.33, 31.16], [-1.56, 5.6, 30.88], [-6.04, 7.48, 30.87], [-3.4, 8.67, 30.86], [-0.92, 0.82, 46.62], [-2.85, 3.82, 46.64], [-7.38, 5.71, 46.15], [-4.73, 6.8, 46.23], [-7.27, 5.66, 43.39], [-0.2, 4.92, 43.34], [-4.61, 6.75, 43.34], [-3.5, 4.13, 43.16], [-6.14, 3.03, 40.42], [-7.99, 6.01, 40.22], [-3.51, 4.13, 40.22], [-0.87, 5.24, 40.03], [-3.55, 4.13, 37.31], [-5.4, 7.1, 37.12], [-0.91, 5.23, 37.12], [0.23, 2.61, 36.93], [-2.42, 1.51, 34.21], [-4.27, 4.47, 34.12], [0.23, 2.61, 34.02], [-6.12, 7.45, 33.81], [0.26, 2.57, 31.05], [-3.05, 1.92, 30.93], [-7.51, 3.74, 30.99], [-4.97, 4.95, 31.02]], "largest_force_eV_per_A": 0.05}, "notes_on_the_results": {"warnings": ["In the slab of RbTbSe₂, the elements' potentials have shifted from the bulk's by amounts that differ by 0.26 eV, and their mean places its edges."]}, "run_times": ["structure search with the learned potential PET-MAD and D3 (223 atoms): 493 s on 16 vCPUs (AMD EPYC).", "r²SCAN+rVV10 potentials and edges of a bulk crystal in our DFT code, 2 runs (4 to 5 atoms): 6 to 11 s each on 16 vCPUs (AMD EPYC, Intel Xeon).", "HSE06 band edges of a bulk crystal in our DFT code (5 atoms): 6 s on 16 vCPUs (AMD EPYC).", "HSE06 band edges of a bulk crystal in our DFT code (4 atoms): 34 s on 16 vCPUs (AMD EPYC).", "r²SCAN+rVV10 relaxation of a slab in our DFT code, 3 runs (48 to 223 atoms): 72 to 694 s each on 16 vCPUs (Intel Xeon).", "r²SCAN+rVV10 single point of a slab in our DFT code, 3 runs (48 to 223 atoms): 52 to 832 s each on 16 vCPUs (Intel Xeon)."]}